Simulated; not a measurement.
{"formula": "Sc3SbO7", "space_group": "Cmcm", "property": "lattice thermal conductivity", "of": {"temperature_K": 300}, "method": {"name": "harmonic phonons by finite displacements in r²SCAN", "program": "Our DFT code for the forces and phonopy 4.13 for the interpolation, with our own scripts for the force constants and sums", "known_error": "In our tests of r²SCAN, 11 of 136 crystals with a measured structure had an imaginary mode, and in 7 crystals whose lowest mode was at 20i to 73i cm⁻¹, VASP's lay within 9 cm⁻¹ of it."}, "notes": ["Wavevectors q are in the reciprocal axes of the conventional cell. After ≡ comes the shortest equivalent one.", "The values leave out spin–orbit coupling.", "The remaining notes are on the crystal's structure and ground state.", "The gap in r²SCAN is typically 20 to 30% too narrow, by our tests."], "caution": "Some of these results are doubtful; see the notes after them.", "structure": {"cell": {"a": 7.085, "b": 9.989, "c": 7.111}, "sites": [["Sc", "4a", 0, 0, 0], ["Sc", "8g", 0.2328, 0.2635, 0.25], ["Sb", "4b", 0, 0.5, 0], ["O", "4c", 0, 0.1424, 0.25], ["O", "4c", 0, 0.419, 0.25], ["O", "4c", 0, 0.8712, 0.25], ["O", "16h", 0.2047, 0.3725, 0.5353]], "relaxed_in": "r²SCAN", "starting_structure": "a guess, made by putting other elements into another crystal's structure, and relaxing or resizing it with learned potentials"}, "values": {"conductivity_W_per_m_K": null}, "ground_state": {"method": "r²SCAN", "program": "our DFT code", "energy_above_hull_meV_per_atom": 59, "magnetic_order": "none"}, "notes_on_the_results": {"notes": ["No conductivity was calculated, since the Boltzmann equation needs every phonon to be real.", "There are imaginary modes at 6 of the 6 wavevectors that were calculated. The lowest calculated mode is 112i cm⁻¹ at the zone-boundary point q = (1, 0, 0) ≡ (0, 1, 0). It has 88% of its kinetic energy on Sc and 11% on O. Sc moves furthest. So the crystal would distort at 0 K, unless zero-point motion prevents it. Heat can make such a structure stable, which harmonic phonons can't show."]}, "run_times": {"this_property": ["Our DFT code, r²SCAN single point (22 atoms, 4×4×4 k-mesh): 34 s on 4 vCPUs (Intel Xeon).", "Our DFT code, r²SCAN single point, 92 runs: from 10 s (22 atoms, 4×4×4 k-mesh) to 67 s (44 atoms, 32 k-points) on 16 vCPUs, summing to 48 min.", "Our DFT code, r²SCAN DFPT permittivity and Born charges with their ground state (22 atoms, 48 k-points, further k-points of its own for the field's response): 31 s on 16 vCPUs (Intel Xeon).", "phonopy, phonon spectrum and thermal properties from given force constants (22 atoms): 14 s on 4 vCPUs (Intel Xeon).", "phonopy, phonon density of states from given force constants (22 atoms): 5 s on 4 vCPUs (Intel Xeon).", "Together these used 13 vCPU-hours."]}}